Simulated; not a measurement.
{"reaction": "Pt(CH3)2(CO)2 + CH3CH2OH → Pt(CH3CH2O)(CH3)(CO)2 + CH4", "what": "Protolysis in the gas: the CH3CH2O of CH3CH2OH takes the place of CH3 on Pt, and that leaves with its H.", "about": "One reaction of two uncharged molecules in the gas. The first is a precursor for atomic layer or chemical vapour deposition, a fragment of one or the product of its earlier exchanges, and the other a co-reactant, etchant, by-product or radical that it may meet. Such reactions run where doses overlap, and are only analogues of those on a surface. The reaction was listed by rule, so the same pair may react faster in another way, and its molecules may never have been made. Each is taken as a monomer, though some, such as BH3 and many of Al's, dimerise. Formulas show which atoms are joined, and no multiple bonds.", "method": {"program": "PySCF 2.15.1, in Gaussian basis sets with density fitting. Elements beyond Kr have scalar-relativistic core potentials, and lighter ones no relativity.", "search": "The learned potential OrbMol-v2 searched each molecule's shapes, conformers and spins. It sought the path from random guesses with the bonds half made, and by drawing the free molecules together, and followed each saddle down on both sides. Isomers of one complex are taken to interconvert freely.", "structures": "The lowest few forms of each molecule and the lowest path's saddles were relaxed in ωB97X-D3(BJ), in def2-TZVP with def2-SVP on C and H. So were that path's intermediates, and the reactants' complex and the deepest one where the potential binds them by over 34 kJ/mol, in one whole spin. That functional also gave the harmonic vibrations (by finite differences), the dipoles, the Mayer bond orders and the Hirshfeld charges, whose free atoms are spherical, spin-restricted Hartree–Fock ones.", "energies": "Single points on those structures in def2-TZVPD, with no counterpoise correction. ωB97M-V is the main method, and each molecule has the spin that is lowest in it. Open shells are unrestricted, and so is a singlet saddle, pair's complex or molecule with a partly filled d shell, where ωB97X-D3(BJ) finds that lower. Those states were tested for stability only in that functional, from which the others start. The d⁰ molecules of Cr, Ru and Os were tested too, unless a doubt says otherwise, but are taken as open shells only where all four functionals prefer that by 8 kJ/mol or more, since exact exchange favours it. Other singlet molecules are restricted and untested. r²SCAN has no exact exchange, and usually puts barriers too low. Spin–orbit coupling is left out, but for the levels of free O, OH and halogen atoms, which are from separate first-order PBE0 runs in our DFT code.", "CCSD(T)": "On restricted Hartree–Fock orbitals with a frozen core, in def2-TZVPP, plus MP2's change on going to def2-QZVPP. It isn't extrapolated to a complete basis. Transition metals' outer s and p shells, and the d shells of Ga to Br and In to I, are correlated in these valence bases with no counterpoise correction, which overbinds their saddles and complexes (by up to 26 kJ/mol, or 39%, in a few tests in MP2).", "thermal_terms": "Ideal gases at 1 bar, of rigid rotors with unscaled harmonic vibrations, each in one conformer. The entropy of modes under about 100 cm⁻¹ is damped by Grimme's formula. All the methods share these terms.", "rates": "Transition-state theory from the free reactants over each saddle, with Eckart's tunnelling. That is in series with their meeting, as hard spheres 5 Å across, and with the products' parting, by detailed balance with such a meeting (or for a single product, with its falling apart at kT/h). They're forward rates, in the limit of high pressure, with any complex in a steady state. An error of 10 kJ/mol changes one eightfold at 300 °C. The shared entropies' error can be tenfold too, and isn't in the spread."}, "known_errors": ["Against measurements on small molecules, ωB97M-V missed three of our five marks. Its reaction enthalpies are off by 7 kJ/mol on average (8%) in 27 cases with no transition metal, which passed, and by 20 (24%) in 14 with one, which missed. Its 16 rates of abstraction are off threefold on average, which passed. Its 12 other rates are off twentyfold, and their changes between like cases by 106%, which missed. The worst are its only two of transition metals: Ti(NMe2)4 with NH3 is ten million times too slow, for no known reason, and Fe(CO)4 with H2, which changes spin, 20,000 times too fast. Its 20 activation energies are off by 7 kJ/mol (42%), which missed. In that order CCSD(T), which lacks that Ti case, is off by 6%, 16%, elevenfold, eightfold and 21%. Four more cases have no calculated rate. Nearly all the rates are of silanes and germanes, and none is of Mo, W, Ru, Rh or Ir, nor of an exchange between centres, a silylation, an addition to an oxo or a transfer of O.", "In 47 random cases with a rate, most of them small, a separate search from other random starts gave one over ten times higher in 1 (2%), by 300,000 times, and over ten times lower in 2.", "DFT refines only the potential's lowest saddle for a stage, unless that fails. "], "molecules": {"Pt(CH3)2(CO)2": {"spin": "singlet", "reacting_bonds": ["Pt–C 2.09 Å, order 0.88"], "charges_e": ["Pt +0.27"], "dipole_D": 1.46, "symmetry_number": 2}, "CH3CH2OH": {"spin": "singlet", "reacting_bonds": ["H–O 0.96 Å, order 0.98"], "dipole_D": 1.66, "symmetry_number": 1}, "Pt(CH3CH2O)(CH3)(CO)2": {"spin": "singlet", "reacting_bonds": ["Pt–O 1.97 Å, order 0.71"], "charges_e": ["Pt +0.33"], "dipole_D": 1.75, "symmetry_number": 1}, "CH4": {"spin": "singlet", "reacting_bonds": ["H–C 1.10 Å, order 1.00"], "dipole_D": 0.0, "symmetry_number": 12}}, "reaction_enthalpy_at_298_K_kJ_mol": {"ωB97M-V": -12.8, "PW6B95-D3(BJ)": -20.1, "PBE0-D3(BJ)": -13.0, "r²SCAN-D4": -28.7, "CCSD(T)": -16.7, "range": "15.9 kJ/mol, 87% of their mean size", "signs": "agree"}, "of_which_zero_point_kJ_mol": -2.5, "reaction_entropy_at_298_K_J_mol_K": -43.6, "ωB97M-V_reaction_free_energy_at_1_bar_kJ_mol": {"100 °C": 3.8, "200 °C": 8.6, "300 °C": 13.4, "400 °C": 18.4}, "paths": [{"whole_spin": "singlet", "tries": 264, "path": "The lowest found. A lower one may exist.", "stages": [{"saddle_between": "the reactants' complex and the products' complex, by descents on the potential, whose saddle is like this one", "imaginary_mode_cm-1": "1445i", "enthalpy_over_the_free_reactants_at_298_K_kJ_mol": {"ωB97M-V": 162.3, "PW6B95-D3(BJ)": 160.5, "PBE0-D3(BJ)": 151.4, "r²SCAN-D4": 132.1, "range": "30.2 kJ/mol, 20% of their mean size", "signs": "agree"}, "of_which_zero_point_kJ_mol": -9.9, "entropy_at_298_K_J_mol_K": -178.9, "parting": ["Pt–C 2.43 Å, order 0.41", "H–O 1.27 Å, order 0.37"], "forming": ["Pt–O 2.27 Å, order 0.27", "H–C 1.36 Å, order 0.52"], "charge_on_the_first_reactants_atoms_e": 0.2, "structure_Å": "Pt 0.00 0.00 0.00; C 0.35 -0.91 -1.83; H 0.35 -1.98 -1.60; H 1.30 -0.64 -2.30; H -0.47 -0.66 -2.51; C -2.21 -1.01 -0.10; H -2.41 -0.02 -0.54; H -2.90 -1.12 0.75; H -2.46 -1.75 -0.87; C 1.03 1.39 -0.65; O 1.65 2.25 -1.08; C -0.43 0.80 1.78; O -0.69 1.27 2.77; C 1.43 -2.00 2.74; H 1.67 -0.94 2.57; H 1.48 -2.20 3.82; H 2.20 -2.60 2.24; C 0.05 -2.34 2.19; H -0.17 -3.41 2.40; H -0.72 -1.75 2.72; O -0.02 -2.13 0.80; H -1.13 -1.65 0.40"}]}], "rates": {"°C": [100, 200, 300, 400], "log10_rate_constant_cm3_per_molecule_and_s": {"ωB97M-V": [-37.8, -33.2, -30.1, -27.8], "PW6B95-D3(BJ)": [-37.5, -33.0, -29.9, -27.7], "PBE0-D3(BJ)": [-36.2, -32.0, -29.1, -27.0], "r²SCAN-D4": [-33.5, -29.8, -27.3, -25.5], "range": [4.3, 3.4, 2.8, 2.3]}, "ωB97M-V_log10_chance_per_collision": [-28.3, -23.8, -20.7, -18.5], "ωB97M-V_limited_at_300_°C_by": "a saddle", "ωB97M-V_tunnelling_factor_at_the_highest_saddle": [5.9, 2.6, 1.9, 1.5]}, "run_times": ["search over shapes, conformers and spins, with the learned potential OrbMol-v2, 4 runs (5 to 17 atoms): 9 to 99 s each on 4 vCPUs (AMD EPYC, Intel Xeon).", "ωB97X-D3(BJ) relaxations and vibrations, and single points in four functionals, in PySCF, 2 runs (13 to 17 atoms): 477 to 1,936 s each on 8 vCPUs (AMD EPYC).", "ωB97X-D3(BJ) relaxations and vibrations, and single points in four functionals, in PySCF, 2 runs (5 to 9 atoms): 15 to 112 s each on 4 vCPUs (AMD EPYC, Intel Xeon).", "search for a reaction's path, with the learned potential OrbMol-v2, 3 runs (22 atoms): 926 to 951 s each on 16 vCPUs (AMD EPYC).", "ωB97X-D3(BJ) saddle search and vibrations, and single points in four functionals, in PySCF (22 atoms): 1,439 s on 8 vCPUs (AMD EPYC).", "CCSD(T) in a triple-zeta basis, and MP2 in that and a quadruple-zeta one, in PySCF (13 atoms): 2,012 s on 16 vCPUs (Intel Xeon).", "CCSD(T) in a triple-zeta basis, and MP2 in that and a quadruple-zeta one, in PySCF, 2 runs (5 to 9 atoms): 7 to 73 s each on 4 vCPUs (AMD EPYC, Intel Xeon).", "CCSD(T) in a triple-zeta basis, and MP2 in that and a quadruple-zeta one, in PySCF (17 atoms): 7,778 s on 32 vCPUs (AMD EPYC)."]}